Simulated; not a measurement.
{"formula": "BaYInO4", "space_group": "P2_1/c", "property": "band gap", "method": {"name": "HSE06, without phonons or spin–orbit coupling, but for the values that name the coupling", "program": "dft"}, "structure": {"cell": {"a": 8.974, "b": 5.966, "c": 8.287, "beta": 104.37}, "sites": [["Ba", "4e", 0.1497, 0.2481, 0.0376], ["Y", "4e", 0.4596, 0.744, 0.5991], ["In", "4e", 0.1747, 0.7389, 0.2951], ["O", "4e", 0.0168, 0.0113, 0.2316], ["O", "4e", 0.1991, 0.6876, 0.0521], ["O", "4e", 0.3438, 0.0274, 0.8952], ["O", "4e", 0.4109, 0.567, 0.8298]], "relaxed_in": "r²SCAN", "starting_structure": "a guess, made by putting other elements into another crystal's structure, and relaxing or resizing it with learned potentials"}, "values": {"band_gap_eV": 4.19, "gap_type": "direct", "valence_top_at": "Γ", "conduction_bottom_at": "Γ", "least_direct_gap_eV": 4.19, "band_gap_with_spin_orbit_eV": 4.2}, "ground_state": {"method": "r²SCAN", "program": "dft", "energy_above_hull_meV_per_atom": 0, "band_gap_eV": 3.29, "magnetic_order": "none"}, "notes_on_the_results": {"notes": ["The gap with spin–orbit coupling is HSE06's, plus the 0.01 eV that the coupling adds to the gap in r²SCAN on this structure."], "on_the_method": {"known_error": "In our tests on crystals other than halides to which it gave 4 to 6 eV, HSE06 missed 14 measured band gaps by 0.4 eV on average, nearly always too narrow, and 28 edges of absorption by as much, either way."}}, "run_times": {"this_property": ["HSE06 single point with band energies (28 atoms, 18 k-points, bands at 8 k-points): 53 s on 16 vCPUs (AMD EPYC).", "r²SCAN+SOC single point with band energies (28 atoms, 24 k-points, with a search for the band edges over many further k-points): 30 s on 16 vCPUs (AMD EPYC).", "Together these used 22 vCPU-minutes.", "Of these, the runs added for a study of the band edges with spin–orbit coupling (methods run: r²SCAN+SOC) used 8.0 vCPU-minutes.", "A calculation may also rest on runs that weren't added for it."]}}